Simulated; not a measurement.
{"formula": "Fr2InGaCl6", "space_group": "Fm-3m", "property": "relaxed structure and formation energy", "method": {"name": "r²SCAN+rVV10", "program": "dft", "known_error": "On compounds with a large volume per atom in our tests, it missed measured formation enthalpies by 0.06 eV per atom and volumes by 1.7% on average."}, "notes": ["A learned potential took the relaxation's first steps, and DFT finished it. No distortion of lower symmetry was looked for, except any that an order of spins or orbitals brings, so the crystal may be unstable against one.", "The values with spin–orbit coupling rest on a further run, with no atom moved. All the others leave it out.", "The hull is built from a list of measured and predicted phases of these elements, in the same method. Most of those were relaxed by a learned potential and then loosely by DFT, which in a few left the potential's cell as it was.", "Our list of phases has no other structure of this formula, so none was compared.", "Nearly all the compounds of Fr from which the hull is built are copies of like elements' compounds, so a missing competing phase is likelier than usual.", "Francium has no stable isotope, so this crystal is radioactive.", "The gap of a halide in r²SCAN+rVV10 is typically 25 to 35% too narrow, by our tests."], "values": {"formation_energy_eV_per_atom": -1.741, "energy_above_hull_meV_per_atom": 40, "band_gap_eV": 1.93, "gap_is_direct": false, "least_direct_gap_eV": 2.58, "density_g_per_cm3": 4.55, "volume_Å3_per_atom": 30.79, "magnetic_order": "none", "formation_energy_with_spin_orbit_eV_per_atom": -1.739, "band_gap_with_spin_orbit_eV": 1.93, "least_direct_gap_with_spin_orbit_eV": 2.58, "dimensions_of_bonding": 3, "is_polar": false, "nearest_neighbours_Å": {"In–Cl": 2.53, "Ga–Cl": 2.83, "Fr–Cl": 3.79}, "neighbours": {"Fr": "12 Cl at 3.79 Å [FrCl₁₂ cuboctahedron]", "In": "6 Cl at 2.53 Å [InCl₆ octahedron]", "Ga": "6 Cl at 2.83 Å [GaCl₆ octahedron]", "Cl": "1 In at 2.53 Å, 1 Ga at 2.83 Å (In–Cl–Ga 180°) and 4 Fr at 3.79 Å"}, "lowest_mixture_of_other_formulas": [{"formula": "Fr3In2Cl9", "space_group": "R-3c", "share_of_atoms": 0.7, "formation_energy_eV_per_atom": -1.916, "structure_is_by_analogy": true}, {"formula": "FrGaCl4", "space_group": "Pnma", "share_of_atoms": 0.2, "formation_energy_eV_per_atom": -1.826, "structure_is_by_analogy": true}, {"formula": "Ga", "share_of_atoms": 0.067}, {"formula": "FrCl", "space_group": "Pm-3m", "share_of_atoms": 0.033, "formation_energy_eV_per_atom": -2.266, "structure_is_by_analogy": true}], "energy_above_that_mixture_meV_per_atom": 40}, "structure": {"cell": {"a": 10.719}, "sites": [["Fr", "8c", 0.25, 0.25, 0.25], ["In", "4a", 0, 0, 0], ["Ga", "4b", 0.5, 0.5, 0.5], ["Cl", "24e", 0.2362, 0, 0]], "relaxed_in": "r²SCAN+rVV10", "before_relaxation": {"source": "a guess, made by putting other elements into another crystal's structure, with its cell estimated from like compounds, by learned potentials and a fit to DFT's volumes", "space_group": "Fm-3m", "cell": {"a": 10.832}, "sites": [["Fr", "8c", 0.25, 0.25, 0.25], ["In", "4a", 0, 0, 0], ["Ga", "4b", 0.5, 0.5, 0.5], ["Cl", "24e", 0.2368, 0, 0]]}}, "notes_on_the_results": {"notes": ["Through its 6 Cl, In shares corners with 6 Ga. Through its 6 Cl, Ga shares corners with 6 In. That count leaves out Fr.", "The formation energy is relative to bcc Fr (a calculated form, as the solid has never been made), fcc In, α-Ga and Cl₂ molecules.", "The relaxed crystal is itself among the listed phases, one built by analogy with a form of Cs₂InGaCl₆.", "No moments survive from a start with parallel spins.", "The band gap is indirect, from X to L. The least direct gap lies at a point near k = (0.71, 0.54, 0.25). Here k is in the reciprocal axes of the conventional cell."]}, "run_times": {"relaxation_and_ground_state": ["The learned potential PET-MAD, first guess at the structure, which DFT may not use (10 atoms): 8 s on 4 vCPUs (AMD EPYC).", "r²SCAN+rVV10 single point, 2 runs (10 atoms, 3×3×3 k-mesh): 17 s and 46 s (spin-polarised) on 4 vCPUs (Intel Xeon).", "r²SCAN+rVV10 relaxation (10 atoms, 3×3×3 k-mesh, 5 steps): 74 s on 4 vCPUs (Intel Xeon).", "r²SCAN+rVV10 relaxation (10 atoms, 5×5×5 k-mesh, 2 steps): 13 s on 16 vCPUs (Intel Xeon).", "r²SCAN+rVV10 single point with band energies, 3 runs (10 atoms, 3×3×3 k-mesh): from 26 s (bands at 22 k-points) to 35 s (bands at 19 k-points) on 4 vCPUs (Intel Xeon), summing to 90 s.", "r²SCAN+rVV10+SOC single point with band energies (10 atoms, 3×3×3 k-mesh, bands at 9 k-points): 37 s on 16 vCPUs (Intel Xeon).", "Together these used 29 vCPU-minutes."]}}